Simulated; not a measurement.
{"series": "Competing phases: perovskite ATiO₃ with 7 Ca for A in 8 formula units, with its cations in a quasi-random order, stress-free", "what_changes": "A", "about": "These values are gathered from the members' own records, and the series may have further members that aren't given here. A pair of members is compared in the methods that have both. The methods disagree on it if two put it in opposite orders, each by more than any stated margin, and it's otherwise too close to tell if one is within that margin. Signs are counted likewise. A percentage is null where the mean size is within the margin. Agreement between methods doesn't show that they're right.", "quantities": [{"quantity": "its energy over the compounds into which it could split, in meV per formula unit", "methods_and_checks": ["DFT in VASP at 0 K, in small ordered cells, from structures that the learned potential PET-MAD proposed. Each functional has its own relaxations, but for HSE06, which is on the r²SCAN+rVV10 structures. For such cells it has no check against measurements. A doped cell is one arrangement in one shape of cell, either of which can decide the sign of a change."], "members": [{"member": "Ba"}, {"member": "Sr", "r²SCAN+rVV10": 34.1, "PBEsol": 30.0, "LDA": 33.1, "HSE06": 28.2}]}]}